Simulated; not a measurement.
{"property": "nucleation of a metal on a surface: a small cluster, flat against heaped", "metal": "Rh", "atoms": 3, "substrate": "monolayer 1T-PtSe₂", "series": ["Rh clusters on monolayer 1T-PtSe₂, by the number of atoms", "Clusters of 3 atoms on monolayer 1T-PtSe₂, by the metal", "Clusters of 3 Rh atoms, by the substrate"], "slab": "It's one free-standing layer. Its cell has 48 atoms.", "method": "Plane-wave PAW DFT, with a dipole correction, a 2×2 k-mesh and 0.03 eV of Gaussian smearing, from which the energies are extrapolated to none. r²SCAN+rVV10 (cutoff 570 eV) chose the structures. PBEsol (420 eV) and rev-vdW-DF2 (420 eV) relaxed those again wherever they give a value, with no wider search. Each of these has its own lattice constant. In the DFT code each final energy had a search for lower electronic states with collinear spins, which doesn't try every magnetic order. There is no spin–orbit, zero-point or thermal term, and no vibrations were calculated. The free atom is in each method's lowest state, which needn't be the real atom's.", "search": "The learned potentials PET-MAD-S v1.6.0 and PET-OMat-S v1.0.0 (with D3) and a third one relaxed 370 random, grown and altered starts, and any that split or came within 4.3 Å of its periodic image was dropped. r²SCAN+rVV10 at 450 eV on a 1×1 k-mesh shifted off Γ began to relax 19 of their low structures, and went on with 8, of which 4 had the full settings. A potential also chose some of the relaxations' steps, but every structure here ends on DFT's own forces (at most 0.06 eV/Å, or 0.08 in the other relaxed methods). The lone adatom was relaxed from a structure that another search had found.", "definitions": "A cluster is heaped if an atom sits on top of others, or stands over 1.2 Å above one and clearly further from the slab, so an upright one counts. Any other is called flat, and can be tilted, puckered or even three-dimensional. Either may be a saddle. One under which a bond of the slab has parted counts apart, as reacted. Reactions, alloying and defects weren't searched for. But for their difference, the energies are of the lower of flat and heaped, and a positive binding is a gain.", "known_errors": "This method missed our own marks against measurements. In r²SCAN+rVV10, dimers' binding on metals had a median error of 47% (0.09 eV; always guessing the measured median gives 34%), too strong in 6 of 14, with the right sign in 10 of 11 changes over 0.1 eV. Lone atoms' binding, nearly all on metals, had a median error of 26% (0.53 eV; always guessing the measured median gives 15%), too strong in 21 of 26, with the right sign in 48 of 62 changes over 0.1 eV. Whether the flat cluster of six is the lower gave the observed wetting in 50 of 59 pairs, and wrongly said 'wets' in 9 and 'does not wet' in 0, while guessing that metals alone are wetted gets 50. No nitride, silica or passivated face was among these. A search of twice the effort from another seed, on 25 random pairs of this sort, ended over 0.1 eV lower for 8 of 129 structures and as much higher for 1 (by at most 1.2 eV, or 11% of that one's binding against free atoms). It found 6 forms that the first hadn't, and missed 3. With a denser mesh (and a metal one layer thicker) or a wider sheet, the binding per atom of 12 clusters of four against free atoms moved by at most 0.09 eV (2%). Heaped less flat moved by at most 0.11 eV (10% of its mean size), but for one case whose new search missed the lowest heap, by 2.0 eV.", "doubts": ["Some of these results are doubtful; see the notes after them."], "note": "Its flat form's atoms differ in height by 0.9 Å, so that form isn't a level layer.", "energies_eV": {"heaped less flat, for the whole cluster (positive if flat is lower)": {"r²SCAN+rVV10": 0.29, "PBEsol": 0.35, "rev-vdW-DF2": 0.36}, "binding per atom, against lone adatoms": {"r²SCAN+rVV10": 0.39, "PBEsol": 0.37, "rev-vdW-DF2": 0.37}, "binding of the last atom, against a lone adatom": {"r²SCAN+rVV10": 0.85}, "energy per atom over the bulk metal": {"r²SCAN+rVV10": 2.39, "PBEsol": 2.39, "rev-vdW-DF2": 2.3}, "binding per atom, against free atoms": {"r²SCAN+rVV10": 3.4, "PBEsol": 4.28, "rev-vdW-DF2": 3.81}}, "agreement_on_the_sign": {"heaped less flat, for the whole cluster (positive if flat is lower)": "all 3 methods agree", "binding per atom, against lone adatoms": "all 3 methods agree"}, "reacted_over_the_lowest_intact_in_r²SCAN+rVV10_eV": -2.66, "structures_in_r²SCAN+rVV10": {"surface_cell_ang": [[14.74, 0.0], [7.37, 12.76]], "flat": {"shape": "planar", "raised_atoms": 0, "distances_between_neighbours_ang": [2.47, 2.52], "each_atom's_nearest_in_the_slab_ang": ["Se 2.29, Se 2.47, Se 2.61, Pt 2.62", "Se 2.38", "Se 2.31, Se 2.38"], "heights_over_the_clean_slab's_highest_atom_but_H_ang": [1.02, 1.91, 1.83], "largest_move_of_a_slab_atom_but_H_ang": 0.53, "bader_charge_e": 0.22, "atoms'_Hirshfeld_moments_muB": [0.1, 0.6, 0.4], "moment_of_the_cell_muB": 1.0, "highest_filled_and_lowest_empty_level_on_the_mesh_from_the_vacuum_eV": [-4.71, -4.55], "binding_within_the_cluster_lifted_off_and_frozen_eV": 4.39, "binding_of_that_frozen_cluster_to_the_slab_eV": 5.8, "distance_to_its_periodic_image_ang": 11.3, "atoms_from_its_middle_ang": ["Rh 0.88 1.67 -0.57", "Rh -1.02 0.26 0.33", "Rh 0.14 -1.93 0.24"], "nearest_slab_atoms_ang": ["Se 1.11 -0.49 -1.29", "Se -0.71 -3.23 -1.57", "Se -2.47 0.00 -1.54", "Se -0.71 3.21 -1.67", "Se 2.83 3.10 -1.55", "Pt 1.07 2.26 -3.11", "Pt -0.72 -1.11 -2.94"]}, "heaped": {"shape": "planar", "raised_atoms": 1, "distances_between_neighbours_ang": [2.4, 2.4], "each_atom's_nearest_in_the_slab_ang": ["Se 2.37, Se 2.44, Se 2.48", "Se 3.15", "Se 2.36, Se 2.44, Se 2.51"], "heights_over_the_clean_slab's_highest_atom_but_H_ang": [1.27, 2.85, 1.23], "largest_move_of_a_slab_atom_but_H_ang": 0.21, "bader_charge_e": 0.28, "atoms'_Hirshfeld_moments_muB": [0.5, 1.6, 0.5], "moment_of_the_cell_muB": 3.0, "highest_filled_and_lowest_empty_level_on_the_mesh_from_the_vacuum_eV": [-4.67, -4.5], "binding_within_the_cluster_lifted_off_and_frozen_eV": 4.77, "binding_of_that_frozen_cluster_to_the_slab_eV": 5.13, "distance_to_its_periodic_image_ang": 11.2, "atoms_from_its_middle_ang": ["Rh -1.00 1.45 -0.51", "Rh 0.23 0.12 1.06", "Rh 0.76 -1.57 -0.55"], "nearest_slab_atoms_ang": ["Se -1.00 -0.57 -1.75", "Se 2.66 -0.68 -1.80", "Se 0.77 2.59 -1.77", "Se -2.82 2.58 -1.76", "Se 0.85 -3.75 -1.78", "Pt 0.88 -1.68 -3.31", "Pt -0.98 1.54 -3.28"]}, "reacted": {"shape": "planar", "distances_between_neighbours_ang": [2.67, 2.73, 2.8], "each_atom's_nearest_in_the_slab_ang": ["Se 2.33, Se 2.39, Se 2.39", "Se 2.34, Se 2.36, Se 2.36", "Se 2.34, Pt 2.53, Pt 2.55, Pt 2.59"], "heights_over_the_clean_slab's_highest_atom_but_H_ang": [1.39, 1.2, -0.07], "slab_bonds_parted": {"Pt–Se": 3}, "largest_move_of_a_slab_atom_but_H_ang": 2.29, "bader_charge_e": 0.43, "atoms'_Hirshfeld_moments_muB": [0.0, 0.0, 0.0], "moment_of_the_cell_muB": 0.0, "work_function_eV": 5.01, "distance_to_its_periodic_image_ang": 12.4, "atoms_from_its_middle_ang": ["Rh -0.90 1.18 0.55", "Rh 1.50 0.01 0.36", "Rh -0.60 -1.19 -0.91"], "nearest_slab_atoms_ang": ["Se -0.38 -0.92 1.40", "Se 2.97 -1.37 -0.86", "Se 0.98 2.09 -0.62", "Se -2.62 2.08 -0.83", "Pt 1.18 -2.34 -2.29", "Pt -0.71 0.99 -2.23", "Pt -2.53 -2.29 -2.23", "Pt 2.99 0.84 -2.06", "Se 1.14 -0.14 -3.45", "Se -2.51 -0.16 -3.50", "Se -0.71 -3.34 -3.54"]}}, "lone_adatom": {"binding_against_the_free_atom_eV": {"r²SCAN+rVV10": 3.01, "PBEsol": 3.91, "rev-vdW-DF2": 3.44}, "in_r²SCAN+rVV10": {"each_atom's_nearest_in_the_slab_ang": ["Se 2.29, Se 2.52, Se 2.52, Pt 2.61"], "heights_over_the_clean_slab's_highest_atom_but_H_ang": [1.06], "largest_move_of_a_slab_atom_but_H_ang": 0.54, "bader_charge_e": 0.16, "atoms'_Hirshfeld_moments_muB": [0.5], "moment_of_the_cell_muB": 1.0, "highest_filled_and_lowest_empty_level_on_the_mesh_from_the_vacuum_eV": [-5.01, -4.84]}}, "free_atom's_unpaired_electrons": {"r²SCAN+rVV10": 3.0, "PBEsol": 3.0, "rev-vdW-DF2": 3.0, "HSE06+D3(BJ)": 3.0}, "bulk_metal_cohesive_energy_eV": {"r²SCAN+rVV10": 5.79, "PBEsol": 6.68, "rev-vdW-DF2": 6.11}, "clean_slab_in_r²SCAN+rVV10": {"band_edges_from_the_vacuum_on_a_3x3_mesh_through_Gamma_eV": [-5.95, -4.36]}, "other_runs": "Those of the lone adatom, the clean slab and the other references are in this pair's record of two atoms, and each smaller cluster's in its own.", "notes_on_the_results": {"doubts": ["With 2 and 3 Rh a reacted structure lies lower in r²SCAN+rVV10, so the intact ones that the energies use are only metastable."]}, "run_times": ["relaxations with a learned potential, and not DFT, 4 runs (51 atoms): 1 to 14 s each on one shared H100.", "search for a cluster's structures on the learned potential PET-MAD-S v1.6.0 (51 atoms): 193 s on 8 vCPUs (Intel Xeon).", "search for a cluster's structures on the learned potential PET-OMat-S v1.0.0 (51 atoms): 167 s on 8 vCPUs (Intel Xeon).", "r²SCAN+rVV10 points of a first look at a cluster, in the DFT code, 9 runs (51 atoms): 225 to 1,444 s each on 8 vCPUs (AMD EPYC, AMD EPYC 9755, Intel Xeon).", "r²SCAN+rVV10 points of a first look at a cluster (first steps chosen on PET-OMat-S v1.0.0, corrected to them), in the DFT code, 6 runs (51 atoms): 360 to 973 s each on 8 vCPUs (AMD EPYC, AMD EPYC 9755, Intel Xeon).", "r²SCAN+rVV10 points of a first look at a cluster (first steps chosen on PET-MAD-S v1.6.0, corrected to them), in the DFT code, 4 runs (51 atoms): 264 to 524 s each on 8 vCPUs (AMD EPYC, AMD EPYC 9755, Intel Xeon).", "r²SCAN+rVV10 points that relax a cluster (first steps chosen on PET-MAD-S v1.6.0, corrected to them), in the DFT code, 2 runs (51 atoms): 124 to 165 s each on 8 vCPUs (AMD EPYC, AMD EPYC 9755).", "r²SCAN+rVV10 points that relax a cluster, in the DFT code, 3 runs (51 atoms): 380 to 492 s each on 8 vCPUs (Intel Xeon).", "r²SCAN+rVV10 points that relax a cluster (first steps chosen on PET-OMat-S v1.0.0, corrected to them), in the DFT code, 3 runs (51 atoms): 81 to 754 s each on 8 vCPUs (AMD EPYC, Intel Xeon).", "r²SCAN+rVV10 points that relax a cluster, with the search for lower states (first steps chosen on PET-MAD-S v1.6.0, corrected to them), in the DFT code (51 atoms): 1,015 s on 16 vCPUs (Intel Xeon).", "r²SCAN+rVV10 points that relax a cluster, with the search for lower states, in the DFT code, 2 runs (51 atoms): 709 to 1,689 s each on 16 vCPUs (AMD EPYC, Intel Xeon 6975P-C).", "r²SCAN+rVV10 points that relax a cluster, with the search for lower states (first steps chosen on PET-OMat-S v1.0.0, corrected to them), in the DFT code (51 atoms): 3,380 s on 16 vCPUs (Intel Xeon).", "PBEsol points that relax a cluster, with the search for lower states (first steps chosen on PET-MAD-S v1.6.0, corrected to them), in the DFT code (51 atoms): 200 s on 16 vCPUs (AMD EPYC).", "rev-vdW-DF2 points that relax a cluster, with the search for lower states (first steps chosen on PET-MAD-S v1.6.0, corrected to them), in the DFT code (51 atoms): 670 s on 16 vCPUs (Intel Xeon).", "r²SCAN+rVV10 single points of a cluster lifted off its slab, with the search for lower states, in the DFT code, 2 runs (3 atoms): 958 to 1,608 s each on 8 vCPUs (AMD EPYC 9755).", "PBEsol points that relax a cluster, with the search for lower states, in the DFT code (51 atoms): 262 s on 16 vCPUs (Intel Xeon).", "rev-vdW-DF2 points that relax a cluster, with the search for lower states, in the DFT code (51 atoms): 178 s on 16 vCPUs (AMD EPYC)."]}